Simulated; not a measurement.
{"property": "segregation of a dopant, solute or vacancy to a planar fault", "host": "Au", "host_structure": "fcc", "fault": "top of the slip by 1/6[1 1 -2] on (1 1 1)", "guest": "S on a site of Au", "series": ["Guests on sites of Au at the top of the slip by 1/6[1 1 -2] on (1 1 1) in fcc Au"], "definition": "A segregation energy is that of the cell with the guest at a site, less that with it at the reference, 10.8 Å from the fault's middle. A negative one means that the fault binds the guest. The crystal has slipped by 0.55 of the vector, where its energy is highest, so a negative one lowers the barrier to slip.", "method": "r²SCAN, with plane waves and PAW, in a fixed periodic cell of 108 sites, in which the faults lie 22 Å apart and the guest 10.1 Å from its images. The learned potential PET-MAD, which knows no charge, relaxed 15 starts, with the guest or its neighbours pushed off each site. r²SCAN relaxed every atom, from each ideal site and from a form off it, keeping each start's symmetry, with each atomic plane's centre held sideways. The plane waves faded out smoothly about a cutoff of 420 eV, with Gaussian smearing of 0.2 eV, and energies are taken to zero width. It was relaxed on 4×4×1 k-points, and its energy is on 6×6×2. The DFT code's search for lower electronic states ran on each final structure, on the coarser mesh, and included magnetic ones. PBEsol and RPBE repeated the main sites as single points on r²SCAN's structures, at 330 and 330 eV. The structures were scaled by 0.990 for PBEsol and 1.018 for RPBE, which brings the pure host to that functional's own volume. There is no spin–orbit coupling, and no vibration or temperature. Neighbours are listed out to 3.56 Å, or to 1.22 times the nearest one's distance if that is more.", "known_errors": "These segregation energies haven't been checked against measurements. Wider or longer cells, or denser k-meshes, moved the energies of ten substitutional solutes in nonmagnetic elemental metals by 0.005 eV (5%) on average, and at most by 0.02. Larger cells weren't tried in compounds. A search with three times the starts and no symmetry changed one of 13 cases drawn at random, none of them an interstitial, by over 0.01 eV. That was Ni in TiN, by 0.06, which can leave its site in several directions. A metal's expansion is an estimate, corrected by the finer mesh's stress and a guessed stiffness, and can differ by 0.05 Å from its relaxed structure's.", "doubts": ["Some of these results are doubtful; see the notes after them."], "segregation_energy_on_the_site_nearest_the_fault's_middle_eV": {"r2SCAN": -0.133, "PBEsol": -0.124, "RPBE": -0.117}, "agreement": "The methods agree on the sign. They span 0.016, or 13% of their mean size.", "sites": [{"height_ang": -1.23, "segregation_energy_eV": {"r2SCAN": -0.133, "PBEsol": -0.124, "RPBE": -0.117}, "r2SCAN": {"without_the_guest": {"neighbours_ang": "2 Au at 2.857, 6 Au at 2.916, 3 Au at 2.924, 1 Au at 3.462", "bader_charge_e": 0.0}, "neighbours_ang": "2 Au at 2.495, 1 Au at 2.508, 1 Au at 2.936, 1 Au at 3.044, 1 Au at 3.065, 1 Au at 3.090, 1 Au at 3.104, 1 Au at 3.166, 2 Au at 3.470, 1 Au at 3.499", "move_off_the_site_ang": 0.68, "bader_charge_e": -0.34, "segregation_on_the_coarser_mesh_eV": -0.14}}, {"height_ang": -3.62, "segregation_energy_eV": {"r2SCAN": -0.031, "PBEsol": -0.029, "RPBE": -0.028}, "r2SCAN": {"without_the_guest": {"neighbours_ang": "9 Au at 2.916, 3 Au at 2.924", "bader_charge_e": 0.0}, "neighbours_ang": "1 Au at 2.491, 1 Au at 2.500, 1 Au at 2.522, 1 Au at 2.919, 1 Au at 2.935, 1 Au at 2.994, 1 Au at 3.058, 1 Au at 3.126, 1 Au at 3.154, 1 Au at 3.441, 1 Au at 3.471, 1 Au at 3.505", "move_off_the_site_ang": 0.69, "bader_charge_e": -0.34, "segregation_on_the_coarser_mesh_eV": -0.036}}, {"height_ang": -6.0, "segregation_energy_eV": {"r2SCAN": 0.004}, "r2SCAN": {"without_the_guest": {"neighbours_ang": "12 Au at 2.916", "bader_charge_e": 0.0}, "neighbours_ang": "1 Au at 2.510, 1 Au at 2.515, 1 Au at 2.520, 2 Au at 2.945, 2 Au at 3.015, 2 Au at 3.096, 2 Au at 3.441, 1 Au at 3.461", "move_off_the_site_ang": 0.65, "bader_charge_e": -0.34, "segregation_on_the_coarser_mesh_eV": 0.002}}, {"height_ang": -8.38, "segregation_energy_eV": {"r2SCAN": 0.005}, "r2SCAN": {"without_the_guest": {"neighbours_ang": "12 Au at 2.916", "bader_charge_e": 0.0}, "neighbours_ang": "2 Au at 2.507, 1 Au at 2.523, 1 Au at 2.934, 1 Au at 2.952, 1 Au at 2.996, 1 Au at 3.040, 1 Au at 3.092, 1 Au at 3.109, 1 Au at 3.436, 1 Au at 3.451, 1 Au at 3.466", "move_off_the_site_ang": 0.65, "bader_charge_e": -0.34, "segregation_on_the_coarser_mesh_eV": 0.01}}, {"height_ang": -10.76, "role": "the reference", "stands_at_eV": 0.0, "r2SCAN": {"without_the_guest": {"neighbours_ang": "12 Au at 2.917", "bader_charge_e": 0.0}, "neighbours_ang": "1 Au at 2.504, 1 Au at 2.510, 1 Au at 2.522, 1 Au at 2.932, 1 Au at 2.943, 1 Au at 3.004, 1 Au at 3.035, 1 Au at 3.101, 1 Au at 3.113, 1 Au at 3.439, 1 Au at 3.449, 1 Au at 3.469", "move_off_the_site_ang": 0.66, "bader_charge_e": -0.34}}], "change_in_the_fault's_energy_for_each_percent_of_those_sites_mJ_per_m2": {"about": "It's an estimate for dilute guests spread at random, with no segregation. One part sums the energies on the 6 atomic planes of Au nearest the fault, and is uncertain by about 0.7, from the reference alone. The other is from the fault's own stress, as each per cent changes the lattice by +0.08%, taken as alike along all axes.", "r2SCAN": -5.0, "its_parts": {"from_the_sites": -6.9, "from_the_lattice": 2.0}}, "relaxation_volume_at_the_reference_from_the_cell's_pressure_r2SCAN_ang3": 4.2, "clean_fault_r2SCAN": {"energy_mJ_per_m2": 76.1, "expansion_along_the_normal_ang": 0.09, "volume_for_each_site_ang3": 17.62}, "perfect_crystal_r2SCAN": {"space_group": "Fm-3m (225)", "unstrained_cell_to_which_the_indices_refer": {"a_ang": 4.124, "b_ang": 4.124, "c_ang": 4.124, "alpha": 90.0, "beta": 90.0, "gamma": 90.0}, "bulk_modulus_at_fixed_shape_and_sites_GPa": 154}, "structures_r2SCAN": {"about": "The atoms are those nearest the guest, in Å from it, with z along the fault's normal.", "cell_ang": [[8.749, -5.051, 0.0], [0.0, 10.103, 0.0], [0.802, 0.463, 21.524]], "at_a_height_of_-1.23_ang": ["S 0.000 0.000 0.000", "Au 0.816 -0.620 2.274", "Au -1.585 -1.902 -0.306", "Au 1.597 -1.901 -0.351", "Au -0.627 1.931 2.121", "Au -2.953 0.669 -0.317", "Au 2.970 0.678 -0.334", "Au -1.452 -0.221 -2.718", "Au 1.467 -0.218 -2.726", "Au -2.166 -0.624 2.223", "Au -1.414 3.151 -0.318", "Au 1.418 3.153 -0.317", "Au 0.007 2.266 -2.667", "Au 2.288 1.930 2.134", "Au 0.004 -2.748 -2.702", "Au -0.669 -3.156 2.170", "Au 3.729 -0.609 2.141", "Au 0.012 -4.371 -0.306", "Au 2.265 -3.139 2.170", "Au -2.880 2.292 -2.696", "Au -3.546 1.916 2.149", "Au 2.896 2.298 -2.701", "Au -0.675 0.247 4.569", "Au -2.927 -2.762 -2.727", "Au 2.945 -2.770 -2.733", "Au 0.817 4.441 2.134", "Au 2.280 0.231 4.552", "Au -4.366 -0.243 -2.706", "Au 0.805 -2.300 4.565", "Au 0.005 -1.081 -5.083"], "at_the_reference": ["S 0.000 0.000 0.000", "Au -0.013 1.117 -2.241", "Au 1.552 1.939 0.368", "Au -1.581 1.930 0.367", "Au 1.463 -1.441 -2.093", "Au -1.492 -1.438 -2.089", "Au 2.915 -0.649 0.319", "Au -2.947 -0.649 0.318", "Au 1.446 0.250 2.731", "Au -1.472 0.248 2.732", "Au 1.413 -3.120 0.308", "Au -1.443 -3.118 0.308", "Au -0.013 -2.237 2.651", "Au 2.926 1.107 -2.095", "Au -2.951 1.105 -2.093", "Au -0.015 2.786 2.713", "Au 1.444 3.624 -2.069", "Au -1.473 3.625 -2.071", "Au -0.017 4.419 0.315", "Au -0.015 -3.940 -2.060", "Au 2.875 -2.271 2.689", "Au -2.903 -2.269 2.692", "Au 1.474 0.248 -4.511", "Au -1.501 0.247 -4.509", "Au 2.927 2.796 2.738", "Au -2.956 2.797 2.736", "Au -0.014 -2.255 -4.464", "Au -4.399 -1.409 -2.079", "Au 4.354 0.267 2.702", "Au -0.013 1.111 5.087"]}, "notes_on_the_results": {"doubts": ["The guest lies 0.66 Å off its site at the reference, and not every direction was tried at each site. "]}, "run_times": ["r²SCAN relaxation of the perfect crystal, in the DFT code (1 atoms): 12 s on 8 vCPUs (AMD EPYC).", "r²SCAN single points of the perfect crystal, in the DFT code (9 atoms): 137 s on 8 vCPUs (AMD EPYC).", "r²SCAN relaxations and single points along a slip, in the DFT code, 2 runs (9 atoms): 99 to 1,285 s each on 16 vCPUs (AMD EPYC).", "a search of a guest's sites and forms on the learned potential PET-MAD (108 atoms): 33 s on 16 vCPUs (Intel Xeon).", "r²SCAN runs of the wide cell without a guest, in the DFT code, 2 runs (108 atoms): 137 to 742 s each on 16 vCPUs (AMD EPYC, Intel Xeon 6975P-C).", "r²SCAN relaxation and single point of a guest at one site, in the DFT code, 10 runs (108 atoms): 1,151 to 4,447 s each on 16 vCPUs (AMD EPYC, AMD EPYC 9755, Intel Xeon, Intel Xeon 6975P-C, Intel Xeon Platinum 8375C, Intel Xeon Platinum 8488C).", "PBEsol search for the perfect crystal's volume, in the DFT code (1 atoms): 5 s on 8 vCPUs (AMD EPYC).", "PBEsol single points on r²SCAN's structures, in the DFT code, 3 runs (108 atoms): 489 to 600 s each on 16 vCPUs (AMD EPYC, Intel Xeon 6975P-C).", "RPBE search for the perfect crystal's volume, in the DFT code (1 atoms): 5 s on 8 vCPUs (AMD EPYC).", "RPBE single points on r²SCAN's structures, in the DFT code, 3 runs (108 atoms): 502 to 755 s each on 16 vCPUs (AMD EPYC, Intel Xeon, Intel Xeon 6975P-C)."]}